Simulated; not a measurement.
{"material": "P-3m1 CaMg₂Bi₂(0001) on Fm-3m K₂Se(111)", "family": "junctions of semiconductors and insulators", "design": {"substrate": "K2Se", "film": "CaMg2Bi2", "fit": 1}, "method": "One abrupt interface between two stoichiometric slabs in vacuum, at 0 K, with the film strained to the substrate. Indices are on the axes of each space group's standard setting. Each crystal was relaxed beforehand in r²SCAN+rVV10 in VASP. The learned potential PET-MAD ranked its faces and endings, and with D3 chose the arrangement, and but for magnetic metals and some other magnets set the film's thinning and inner displacements and each slab's far face, which DFT holds as they are. r²SCAN+rVV10 in our DFT code (PAW, 480 eV, dipole correction) relaxed up to 6 Å on each side of the interface, and the same atoms of each slab alone, for up to three pairs of endings. The values are those of the pair with the highest work of separation less the cost of its two cuts, which is the potential's. Band edges are those of the unstrained bulk crystals in HSE06, plus any spin–orbit shift, lined up by the atoms' potentials in each slab's middle, and followed to the interface along any field there. The spin–orbit shifts of CaMg₂Bi₂ are HSE06's own, on that build. They're how far the whole zone's edges move, against the mean potential, when the coupling is turned on. The spin–orbit shifts of K₂Se are from r²SCAN in VASP.", "check_against_measurements": {"summary": "The valence offsets were compared with published measurements on 103 pairs, whatever face was measured, and the conduction offsets on 40, many of them derived from measured gaps. They were 0.91 and 0.93 eV off (root mean square). Half of the valence offsets were within 0.38 eV, but 19 missed by over 1 eV, and the worst by 3.9 eV. Sorted afterwards, those with a face that is said to be made neutral by a partly filled plane, or with a warning of a field, did no better than predicting no change, and those with a gap of over 6 eV were about 1.2 eV off. The work and the dipole are unchecked. About a fifth of the library was added after this comparison: most of its magnets, ordered alloys and semimetals, every crystal of over 24 atoms, and those with Pr, Nd or a noble gas.", "properties": {"valence offset": {"bar": "missed, with a mean error in a change of 0.92 eV, against a bar of 0.35 and 1.76 for predicting no change", "least_change_taken_as_resolved": "0.95 eV"}, "conduction offset": {"bar": "missed, with a mean error in a change of 0.70 eV, against a bar of 0.35 and 1.42 for predicting no change", "least_change_taken_as_resolved": "0.95 eV"}}}, "known_limit": "Our DFT code often warns that a k-mesh, which is shifted off Γ, lacks the crystal's symmetry. For 107 bulk crystals with that warning, the HSE06 gaps were within 0.1 eV of VASP's. Its effect on the slabs is untested.", "warnings": ["Nothing tests how far the two crystals would react in time, or whether this interface could be grown. Other faces, endings or oxygen contents can give very different values."], "caution": "Some of these results are doubtful; see the notes after them.", "substrate": {"formula": "K2Se", "space_group": "Fm-3m", "lattice_lengths_A": [7.636, 7.636, 7.636], "face": "(111)", "cells_in_the_ending": 1, "outer_planes_before_relaxing": "K, Se at 1.1 Å, K at 2.2 Å", "on_the_relaxed_bare_face": "each element's outermost atom lies at a depth of 0.0 Å for K and 1.1 Å for Se", "hse06_gap_eV": 2.96, "r2scan_rvv10_gap_without_spin_orbit_coupling_eV": 2.48, "spin_orbit_coupling_included": true, "bare_ionisation_energy_eV": 3.82, "bare_electron_affinity_eV": 0.86}, "film": {"formula": "CaMg2Bi2", "space_group": "P-3m1", "lattice_lengths_A": [4.734, 4.734, 7.651], "face": "(0001)", "cells_in_the_ending": 1, "outer_planes_before_relaxing": "Mg, Bi at 1.0 Å, Ca at 2.8 Å", "on_the_relaxed_bare_face": "each element's outermost atom lies at a depth of 0.0 Å for Mg, 0.7 Å for Bi and 2.7 Å for Ca", "note": "The lattice lengths are the unstrained crystal's, and the bare levels the strained film's.", "hse06_gap_eV": 0.5, "r2scan_rvv10_gap_without_spin_orbit_coupling_eV": 1.05, "spin_orbit_coupling_included": true, "bare_ionisation_energy_eV": 3.05, "bare_electron_affinity_eV": 2.55}, "fit": "4 cells of CaMg₂Bi₂(0001) on 3 of K₂Se(111), with [2-1-10] along [1-21], in 75.7 Å² and 105 atoms; the film is strained by −1.2% and −1.2% in the plane and +0.8% along its normal", "values": {"valence_offset_eV": 2.35, "conduction_offset_eV": -0.11, "work_of_separation_J_per_m2": 0.53, "shortest_distance_across_A": 2.54, "interface_dipole_eV": 1.58, "alignment": "between types I and II, as the two conduction edges are nearly level"}, "standard_errors": {}, "definitions": {"valence_offset_eV": "The film's valence edge less the substrate's.", "conduction_offset_eV": "The film's conduction edge less the substrate's.", "work_of_separation_J_per_m2": "The energy to part the interface into two relaxed slabs, with the film still strained.", "shortest_distance_across_A": "The shortest distance between an atom of the substrate and one of the film.", "interface_dipole_eV": "How far joining raises the film's levels against the substrate's, from where a common vacuum level puts them."}, "search": ["the learned potential PET-MAD, with D3's dispersion, relaxed 32 placings, and has a work of separation of 0.59 J/m² for this one", "K₂Se ends, before relaxing and in one cell of its face, in K, Se at 1.1 Å, K at 2.2 Å", "CaMg₂Bi₂ ends, before relaxing and in one cell of its face, in Mg, Bi at 1.0 Å, Ca at 2.8 Å"], "other_endings": [], "bonding": "shortest distance across 2.54 Å (Mg–Se, the film's atom first); contacts within 1.17 times their covalent radii and 0.7 Å of both atoms' shortest: Mg–Se 2.6 per nm² at 2.54–2.61 Å, Bi–K 6.6 per nm² at 3.44–4.03 Å, Mg–K 2.6 per nm² at 3.47–3.56 Å", "structure": {"cell_A": [[0.0, 9.352, 0.0], [-8.099, -4.676, 0.0], [0.0, 0.0, 56.0]], "symbols": "K Se K K Se K K Se K K Se K K Se K K Se K K Se K K Se K K Se K K Se K K Se K K Se K K Se K K Se K K Se K Mg Bi Ca Bi Mg Mg Bi Ca Bi Mg Mg Bi Ca Bi Mg Mg Bi Ca Bi Mg Mg Bi Ca Bi Mg Mg Bi Ca Bi Mg Mg Bi Ca Bi Mg Mg Bi Ca Bi Mg Mg Bi Ca Bi Mg Mg Bi Ca Bi Mg Mg Bi Ca Bi Mg Mg Bi Ca Bi Mg", "substrate_atoms": 45, "positions_from_the_learned_potential_A": [[-2.7, 1.56, 6.54], [-5.4, 3.12, 7.62], [-5.39, 0.01, 8.75], [-5.4, 3.12, 10.94], [-5.4, 0.0, 12.04], [-2.7, 1.56, 13.14], [-5.4, 0.0, 15.34], [-2.7, 1.56, 16.45], [-5.4, 3.12, 17.55], [-2.7, 1.56, 19.75], [-5.4, 3.12, 20.85], [-5.38, 0.0, 21.94], [-5.49, 3.07, 24.17], [-5.41, 0.02, 25.38], [-2.63, 1.93, 26.35], [-5.4, -3.11, 6.54], [-8.1, -1.56, 7.62], [-8.09, -4.67, 8.75], [-0.0, 3.12, 10.94], [-0.0, 0.0, 12.04], [-5.4, -3.12, 13.14], [-0.0, 0.0, 15.34], [-5.4, -3.12, 16.45], [-0.0, 3.12, 17.55], [-5.4, -3.12, 19.75], [0.0, 3.12, 20.85], [-8.1, -4.67, 21.97], [-8.06, -1.55, 24.18], [-0.03, -0.02, 25.52], [-5.09, 5.85, 26.52], [-0.0, 6.24, 6.54], [-2.7, -1.56, 7.62], [-2.69, 4.68, 8.75], [-2.7, -1.56, 10.94], [-2.7, 4.68, 12.04], [-0.0, 6.23, 13.14], [-2.7, 4.68, 15.34], [0.0, 6.23, 16.45], [-2.7, -1.56, 17.55], [0.0, 6.23, 19.75], [-2.7, 7.79, 20.85], [-2.71, 4.67, 21.73], [-2.72, -1.56, 24.19], [-2.74, 4.65, 24.79], [-0.53, 5.98, 26.62], [-2.83, 4.79, 49.46], [-4.18, -2.23, 48.79], [-5.52, 4.79, 46.81], [-2.82, 4.79, 44.93], [-4.17, -2.22, 43.92], [-2.83, 4.79, 41.96], [-4.18, -2.22, 40.95], [-5.53, 4.79, 39.08], [-2.82, 4.79, 37.22], [-4.17, -2.22, 36.21], [-2.83, 4.79, 34.25], [-4.16, -2.23, 33.17], [-5.69, 4.77, 31.39], [-2.47, 4.81, 29.37], [-4.14, -2.36, 29.67], [-2.83, 0.11, 49.46], [-4.18, 2.45, 48.79], [-5.52, 0.11, 46.81], [-2.82, 0.12, 44.93], [-4.17, 2.45, 43.92], [-2.83, 0.12, 41.96], [-4.18, 2.45, 40.95], [-5.53, 0.12, 39.08], [-2.82, 0.12, 37.22], [-4.17, 2.45, 36.21], [-2.83, 0.12, 34.25], [-4.16, 2.46, 33.19], [-5.66, 0.13, 31.44], [-2.76, 0.09, 29.34], [-4.1, 2.62, 29.55], [-6.88, 2.45, 49.46], [-0.13, 0.11, 48.79], [-1.47, 7.13, 46.81], [-6.87, 2.45, 44.93], [-0.12, 0.11, 43.92], [-6.88, 2.45, 41.96], [-0.13, 0.12, 40.95], [-1.48, 7.13, 39.08], [-6.87, 2.45, 37.22], [-0.12, 0.11, 36.21], [-6.88, 2.45, 34.25], [-0.15, 0.12, 33.26], [-1.29, 7.08, 31.35], [-6.84, 2.4, 29.33], [-8.09, -4.6, 28.11], [-6.88, -2.22, 49.46], [-0.13, 4.79, 48.79], [-1.47, 2.45, 46.81], [-6.87, -2.22, 44.93], [-0.12, 4.79, 43.92], [-6.88, -2.22, 41.96], [-0.13, 4.79, 40.95], [-1.48, 2.45, 39.08], [-6.87, -2.22, 37.22], [-0.12, 4.79, 36.21], [-6.88, -2.22, 34.25], [-0.14, 4.79, 33.3], [-1.32, 2.5, 31.35], [-6.94, -2.13, 29.28], [-5.54, 0.08, 27.91]], "relaxed_positions_A": [[-2.7, 1.56, 6.54], [-5.4, 3.12, 7.62], [-5.39, 0.01, 8.75], [-5.4, 3.12, 10.94], [-5.4, 0.0, 12.04], [-2.7, 1.56, 13.14], [-5.4, 0.0, 15.34], [-2.7, 1.56, 16.45], [-5.4, 3.12, 17.55], [-2.7, 1.56, 19.75], [-5.4, 3.12, 20.85], [-5.39, 0.0, 21.97], [-5.5, 3.07, 24.18], [-5.41, 0.01, 25.37], [-2.6, 1.91, 26.33], [-5.4, -3.11, 6.54], [-8.1, -1.56, 7.62], [-8.09, -4.67, 8.75], [0.0, 3.12, 10.94], [0.0, 0.0, 12.04], [-5.4, -3.12, 13.14], [0.0, 0.0, 15.34], [-5.4, -3.12, 16.45], [0.0, 3.12, 17.55], [-5.4, -3.12, 19.75], [0.0, 3.12, 20.85], [-8.11, -4.67, 22.0], [-8.04, -1.56, 24.19], [-0.02, -0.02, 25.5], [-5.08, 5.85, 26.5], [-0.0, 6.24, 6.54], [-2.7, -1.56, 7.62], [-2.69, 4.68, 8.75], [-2.7, -1.56, 10.94], [-2.7, 4.68, 12.04], [0.0, 6.23, 13.14], [-2.7, 4.68, 15.34], [0.0, 6.23, 16.45], [-2.7, -1.56, 17.55], [0.0, 6.23, 19.75], [-2.7, 7.79, 20.85], [-2.7, 4.67, 21.72], [-2.72, -1.55, 24.19], [-2.74, 4.64, 24.78], [-0.55, 5.99, 26.62], [-2.82, 4.8, 49.49], [-4.17, -2.22, 48.82], [-5.52, 4.8, 46.84], [-2.82, 4.8, 44.96], [-4.17, -2.22, 43.95], [-2.82, 4.8, 41.99], [-4.17, -2.21, 40.98], [-5.52, 4.8, 39.11], [-2.82, 4.8, 37.25], [-4.17, -2.22, 36.24], [-2.82, 4.8, 34.28], [-4.16, -2.22, 33.21], [-5.67, 4.78, 31.4], [-2.48, 4.82, 29.4], [-4.13, -2.34, 29.62], [-2.82, 0.12, 49.49], [-4.17, 2.46, 48.82], [-5.52, 0.12, 46.84], [-2.82, 0.12, 44.96], [-4.17, 2.46, 43.95], [-2.82, 0.12, 41.99], [-4.17, 2.46, 40.98], [-5.52, 0.12, 39.11], [-2.82, 0.12, 37.25], [-4.17, 2.46, 36.24], [-2.82, 0.12, 34.28], [-4.16, 2.47, 33.23], [-5.65, 0.14, 31.47], [-2.74, 0.12, 29.37], [-4.12, 2.63, 29.47], [-6.87, 2.46, 49.49], [-0.12, 0.12, 48.82], [-1.47, 7.14, 46.84], [-6.87, 2.46, 44.96], [-0.12, 0.12, 43.95], [-6.87, 2.46, 41.99], [-0.12, 0.12, 40.98], [-1.47, 7.14, 39.11], [-6.87, 2.46, 37.25], [-0.12, 0.12, 36.24], [-6.87, 2.46, 34.28], [-0.14, 0.13, 33.28], [-1.3, 7.09, 31.38], [-6.87, 2.37, 29.37], [-8.06, -4.61, 28.11], [-6.87, -2.22, 49.49], [-0.12, 4.8, 48.82], [-1.47, 2.46, 46.84], [-6.87, -2.21, 44.96], [-0.12, 4.8, 43.95], [-6.87, -2.21, 41.99], [-0.12, 4.8, 40.98], [-1.47, 2.46, 39.11], [-6.87, -2.21, 37.25], [-0.12, 4.8, 36.24], [-6.87, -2.21, 34.28], [-0.13, 4.8, 33.32], [-1.33, 2.52, 31.36], [-6.93, -2.15, 29.31], [-5.54, 0.07, 27.91]], "largest_force_eV_per_A": 0.021}, "notes_on_the_results": {"warnings": ["The joined cell has rearranged, moving an atom of Mg in CaMg₂Bi₂ by 2.7 Å, and another search could end elsewhere.", "The comparison with measurements had no search of the whole zone, and took every spin–orbit shift from r²SCAN, so it doesn't test how the edges of CaMg₂Bi₂ are found here."]}, "run_times": ["structure search with the learned potential PET-MAD and D3 (105 atoms): 95 s on 16 vCPUs (Intel Xeon).", "r²SCAN+rVV10 potentials and edges of a bulk crystal in our DFT code, 2 runs (3 to 5 atoms): 5 s each on 16 vCPUs (AMD EPYC).", "HSE06 band edges of a bulk crystal in our DFT code, 2 runs (3 to 5 atoms): 11 to 15 s each on 16 vCPUs (AMD EPYC).", "r²SCAN+rVV10 relaxation of a slab in our DFT code, 3 runs (45 to 105 atoms): 23 to 343 s each on 16 vCPUs (AMD EPYC, Intel Xeon).", "r²SCAN+rVV10 single point of a slab in our DFT code, 3 runs (45 to 105 atoms): 33 to 355 s each on 16 vCPUs (AMD EPYC, Intel Xeon).", "HSE06 band edges of K₂Se, at listed points and over the zone, in our DFT code (3 atoms): 12 s on 16 vCPUs (Intel Xeon).", "HSE06 band edges of CaMg₂Bi₂, at listed points and over the zone, in our DFT code (5 atoms): 13 s on 16 vCPUs (AMD EPYC).", "HSE06 band edges of CaMg₂Bi₂ over the zone, without and with spin–orbit coupling, each started from r²SCAN, in our DFT code (5 atoms): 109 s on 16 vCPUs (Intel Xeon)."]}